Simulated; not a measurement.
{"formula": "AgGaSnTe4", "space_group": "I-4", "property": "orbital make-up of the electronic states", "method": {"name": "r²SCAN+rVV10, with Löwdin's projections of the states", "program": "our DFT code", "known_error": "In our tests on 61 crystals, our DFT code and VASP agreed within 0.05 eV on a centre and 1 point on a share nine times in ten, but another choice of orbitals often changes a share by 10 to 60% of itself, and typically moves a centre by 0.1 eV, or by 0.3 for an early metal's d and 0.7 for a metal's p."}, "notes": ["Our DFT code projects the states on free atoms' orbitals, made orthogonal by Löwdin's method, and our own script averages over energy, so counts and shares are approximate.", "A shell's centre is the mean energy of the middle 80% of its filled states, over all its element's atoms, and its marks are the means around their 10% and 90% points. Its count includes its share of the bonds, so a formally empty shell has one too.", "Energies are from the valence-band top, and states are counted down to −12 eV, or −17 for Ga 4s, Ga 4p, Sn 5s, Sn 5p, Te 5s and Te 5p. A shell may have gaps between its marks, so its centre is a mean and needn't be a level. Weight in a distant band can pull a mark far out, and the centre too.", "The shares of the highest filled and the lowest empty state are means over any states that are degenerate with them. Those within 0.3 eV can differ, since a flatter band nearby can outweigh that state.", "The rest of the states lies in shells that aren't named, such as most elements' outer s, or in no orbital, as between the atoms. Most metals' empty p shells aren't projected on, so their neighbours' counts and shares take in part of that weight.", "These states are calculated without spin–orbit coupling, which would split Sn 5p and Te 5p.", "The remaining notes are on the crystal's structure and ground state.", "r²SCAN+rVV10 puts Cu's and Ag's filled d levels too high, so such a compound's gap is typically 0.6 to 1.1 eV too narrow, and can close.", "With spin–orbit coupling a gap in r²SCAN+rVV10 is usually too narrow, so it needn't be nearer the real one than the gap without."], "structure": {"cell": {"a": 6.221, "c": 11.883}, "sites": [["Ag", "2a", 0, 0, 0], ["Ga", "2c", 0, 0.5, 0.25], ["Sn", "2b", 0, 0, 0.5], ["Te", "8g", 0.2374, 0.2626, 0.6422]], "relaxed_in": "r²SCAN+rVV10", "starting_structure": "a guess, made by putting other elements into another crystal's structure, and relaxing or resizing it with learned potentials"}, "values": {"filled_shells": {"Ag 4d": {"electrons_per_atom": 9.9, "centre_eV": -3.83, "lower_mark_eV": -4.4, "upper_mark_eV": -2.1}, "Ga 4s": {"electrons_per_atom": 1.2, "centre_eV": -7.11, "lower_mark_eV": -11.9, "upper_mark_eV": -4.5}, "Ga 4p": {"electrons_per_atom": 1.9, "centre_eV": null, "lower_mark_eV": null, "upper_mark_eV": -1.6}, "Sn 5s": {"electrons_per_atom": 1.4, "centre_eV": -8.01, "lower_mark_eV": -12.0, "upper_mark_eV": -5.0}, "Sn 5p": {"electrons_per_atom": 2.3, "centre_eV": null, "lower_mark_eV": null, "upper_mark_eV": -1.5}, "Te 5s": {"electrons_per_atom": 1.8, "centre_eV": -11.03, "lower_mark_eV": -12.1, "upper_mark_eV": -6.2}, "Te 5p": {"electrons_per_atom": 4.3, "centre_eV": -2.46, "lower_mark_eV": -5.3, "upper_mark_eV": -0.6}}, "shares_within_0.3_eV_of_the_valence_band_top_percent": {"Te 5p": 84, "Ag 4d": 8, "Sn 5p": 2, "Te 5s": 1, "Ga 4p": 1, "the rest": 3}, "shares_within_0.3_eV_of_the_conduction_band_bottom_percent": {"Te 5p": 59, "Sn 5s": 26, "Ga 4p": 4, "Ag 4d": 2, "Sn 5p": 1, "the rest": 7}, "shares_of_the_highest_filled_state_percent": {"Te 5p": 86, "Ag 4d": 9, "Te 5s": 1, "Ga 4p": 1, "Sn 5p": 1, "the rest": 3}, "shares_of_the_lowest_empty_state_percent": {"Te 5p": 57, "Sn 5s": 28, "Ga 4p": 5, "Ag 4d": 2, "the rest": 8}}, "ground_state": {"method": "r²SCAN+rVV10", "program": "our DFT code", "energy_above_hull_meV_per_atom": 11, "magnetic_order": "none"}, "notes_on_the_results": {"notes": ["Part of Ga 4p lies far down, among the s bands, which pull its lower mark down to −11.3 eV, and can pull its centre too, which comes out at −4.79 eV, so neither is given as a value.", "Part of Sn 5p lies far down, among the s bands, which pull its lower mark down to −11.2 eV, and can pull its centre too, which comes out at −4.25 eV, so neither is given as a value."]}, "run_times": {"this_property": ["Our DFT code, r²SCAN+rVV10 single point with density of states (7 atoms, 6×6×6 k-mesh, 10×10×10 k-mesh for the density of states): 31 s on 16 vCPUs (AMD EPYC)."]}}